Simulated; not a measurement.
{"material": "P-4m2 InGaP₂(001) [zincblende (100)] on Pmc2₁ InGaN₂(100) [wurtzite (11-20)]", "family": "junctions of semiconductors and insulators", "design": {"substrate": "InGaN2", "film": "InGaP2", "fit": 1}, "method": "One abrupt interface between two stoichiometric slabs in vacuum, at 0 K, with the film strained to the substrate. Indices are on the axes of each space group's standard setting. Each crystal was relaxed beforehand in r²SCAN+rVV10 in VASP. The learned potential PET-MAD ranked its faces and endings, and with D3 chose the arrangement, and but for magnetic metals and some other magnets set the film's thinning and inner displacements and each slab's far face, which DFT holds as they are. r²SCAN+rVV10 in our DFT code (PAW, 480 eV, dipole correction) relaxed up to 6 Å on each side of the interface, and the same atoms of each slab alone, for up to three pairs of endings. The values are those of the pair with the highest work of separation less the cost of its two cuts, which is the potential's less what the bare slabs gain in DFT. A further search with PET-MAD and D3 then tried InGaP₂(001) with endings that keep alternate atoms of a plane, as on a chessboard. Its best pair of endings was relaxed in the same way, with its next if that was within 0.5 J/m², unless the potential put them over 1.5 J/m² behind the first search's best. They're ranked against single points of the first search's leading pair on that build, whose relaxed bare substrate they use where they share it. In that ranking the cuts' costs are from the bare slabs' DFT energies. Any lead of under 0.4 J/m² then counts as a tie, as does one against a further pair that rests on the cost of a slab whose two faces are unlike. Band edges are those of the unstrained bulk crystals in HSE06, plus any spin–orbit shift, lined up by the atoms' potentials in each slab's middle, and followed to the interface along any field there. The spin–orbit shifts of InGaN₂ and InGaP₂ are from r²SCAN in VASP.", "check_against_measurements": {"summary": "The valence offsets were compared with published measurements on 103 pairs, whatever face was measured, and the conduction offsets on 40, many of them derived from measured gaps. They were 0.91 and 0.93 eV off (root mean square). Half of the valence offsets were within 0.38 eV, but 19 missed by over 1 eV, and the worst by 3.9 eV. Sorted afterwards, those with a face that is said to be made neutral by a partly filled plane, or with a warning of a field, did no better than predicting no change, and those with a gap of over 6 eV were about 1.2 eV off. The work and the dipole are unchecked. About a fifth of the library was added after this comparison: most of its magnets, ordered alloys and semimetals, every crystal of over 24 atoms, and those with Pr, Nd or a noble gas.", "properties": {"valence offset": {"bar": "missed, with a mean error in a change of 0.92 eV, against a bar of 0.35 and 1.76 for predicting no change", "least_change_taken_as_resolved": "0.95 eV"}, "conduction offset": {"bar": "missed, with a mean error in a change of 0.70 eV, against a bar of 0.35 and 1.42 for predicting no change", "least_change_taken_as_resolved": "0.95 eV"}}}, "warnings": ["Under this face, InGaN₂'s ordered cell has planes with unlike shares of In and Ga, where a random alloy's are alike. So its bare levels and the values belong to this ordering and ending, and needn't be the alloy's.", "Under this face, InGaP₂'s ordered cell has planes with unlike shares of In and Ga, where a random alloy's are alike. So its bare levels and the values belong to this ordering and ending, and needn't be the alloy's.", "InGaN₂ is a small ordered cell, which stands for a crystal whose mixed atoms are usually disordered. Its gap and band edges may differ from a random one's by a few tenths of an eV.", "InGaP₂ is a small ordered cell, which stands for a crystal whose mixed atoms are usually disordered. Its gap and band edges may differ from a random one's by a few tenths of an eV.", "Nothing tests how far the two crystals would react in time, or whether this interface could be grown. Other faces, endings or oxygen contents can give very different values."], "caution": "Some of these results are doubtful; see the notes after them.", "substrate": {"formula": "InGaN2", "space_group": "Pmc2_1", "lattice_lengths_A": [3.341, 5.848, 5.45], "face": "(100)", "cells_in_the_ending": 1, "outer_planes_before_relaxing": "In₂N₂, Ga₂N₂ at 1.7 Å", "on_the_relaxed_bare_face": "each element's outermost atom lies at a depth of 0.0 Å for N, 0.1 Å for In and 1.6 Å for Ga", "hse06_gap_eV": 1.59, "r2scan_rvv10_gap_without_spin_orbit_coupling_eV": 0.82, "spin_orbit_coupling_included": true, "bare_ionisation_energy_eV": 5.53, "bare_electron_affinity_eV": 3.94}, "film": {"formula": "InGaP2", "space_group": "P-4m2", "lattice_lengths_A": [3.985, 3.985, 5.709], "face": "(001)", "cells_in_the_ending": 2, "outer_planes_before_relaxing": "Ga, P₂ at 1.3 Å, In₂ at 2.9 Å", "on_the_relaxed_bare_face": "each element's outermost atom lies at a depth of 0.0 Å for Ga, 0.1 Å for P and 1.7 Å for In", "note": "The lattice lengths are the unstrained crystal's, and the bare levels the strained film's.", "hse06_gap_eV": 1.78, "r2scan_rvv10_gap_without_spin_orbit_coupling_eV": 1.39, "spin_orbit_coupling_included": true, "bare_ionisation_energy_eV": 5.36, "bare_electron_affinity_eV": 3.58}, "fit": "2 cells of InGaP₂(001) on 1 of InGaN₂(100), with [110] along [001], in 31.9 Å² and 88 atoms; the film is strained by +3.8% and −3.3% in the plane and +0.0% along its normal", "values": {"valence_offset_eV": 0.23, "conduction_offset_eV": 0.41, "work_of_separation_J_per_m2": null, "shortest_distance_across_A": 1.9, "interface_dipole_eV": null, "alignment": "staggered (type II), with the lower conduction edge in InGaN₂ and the higher valence edge in InGaP₂"}, "standard_errors": {"work_of_separation_J_per_m2": null, "valence_offset_eV": 0.36, "conduction_offset_eV": 0.36, "interface_dipole_eV": null, "shortest_distance_across_A": 0.12}, "definitions": {"valence_offset_eV": "The film's valence edge less the substrate's.", "conduction_offset_eV": "The film's conduction edge less the substrate's.", "work_of_separation_J_per_m2": "The energy to part the interface into two relaxed slabs, with the film still strained.", "shortest_distance_across_A": "The shortest distance between an atom of the substrate and one of the film.", "interface_dipole_eV": "How far joining raises the film's levels against the substrate's, from where a common vacuum level puts them.", "standard_errors": "Rough allowances for tied endings, a field in a slab, charge in r²SCAN's bands or a semimetal's gap on the k-mesh. They aren't statistical, and leave out the method's own error."}, "search": ["InGaN₂ ends, before relaxing and in one cell of its face, in In₂N₂, Ga₂N₂ at 1.7 Å", "InGaP₂(001) is made neutral by a partly filled outer plane, and ends, before relaxing and in 2 cells of its face, in Ga, P₂ at 1.3 Å, In₂ at 2.9 Å", "InGaN₂'s indices are on its ordered cell's axes, and its (100) is the (11-20) face of its parent wurtzite", "InGaP₂'s indices are on its ordered cell's axes, and its (001) is the (100) face of its parent zincblende"], "other_endings": null, "bonding": "shortest distance across 1.90 Å (Ga–N, the film's atom first); contacts within 1.17 times their covalent radii and 0.7 Å of both atoms' shortest: Ga–N 3.1 per nm² at 1.90 Å, P–In 6.3 per nm² at 2.58–2.66 Å", "structure": {"cell_A": [[5.45, 0.0, 0.0], [0.0, 5.848, 0.0], [0.0, 0.0, 57.6]], "symbols": "Ga Ga N N In In N N Ga Ga N N In In N N Ga Ga N N In In N N Ga Ga N N In In N N Ga Ga N N In In N N Ga Ga N N In In N N Ga Ga N N In In N N Ga P P In In P P Ga Ga P P In In P P Ga Ga P P In In P P Ga Ga P P In In P P Ga", "substrate_atoms": 56, "positions_from_the_learned_potential_A": [[2.82, 3.64, 6.87], [0.09, 2.21, 6.87], [4.62, 3.78, 6.54], [1.89, 2.07, 6.55], [5.43, 4.88, 8.18], [2.7, 0.97, 8.18], [2.15, 4.76, 8.29], [4.87, 1.09, 8.29], [2.74, 3.85, 9.96], [0.01, 2.0, 9.96], [4.68, 3.78, 9.91], [1.96, 2.07, 9.91], [0.0, 4.84, 11.59], [2.73, 1.01, 11.59], [2.17, 4.77, 11.59], [4.9, 1.08, 11.59], [2.73, 3.86, 13.27], [0.01, 1.99, 13.27], [4.68, 3.76, 13.27], [1.95, 2.09, 13.27], [0.0, 4.84, 14.94], [2.73, 1.01, 14.94], [2.17, 4.77, 14.94], [4.9, 1.08, 14.94], [2.73, 3.86, 16.61], [0.01, 1.99, 16.61], [4.68, 3.76, 16.61], [1.95, 2.09, 16.61], [0.0, 4.84, 18.28], [2.73, 1.01, 18.28], [2.17, 4.77, 18.28], [4.9, 1.08, 18.28], [2.73, 3.86, 19.95], [0.01, 1.99, 19.95], [4.68, 3.76, 19.95], [1.95, 2.09, 19.95], [0.0, 4.84, 21.62], [2.73, 1.01, 21.62], [2.17, 4.77, 21.62], [4.9, 1.08, 21.62], [2.73, 3.86, 23.29], [0.01, 1.99, 23.29], [4.68, 3.76, 23.29], [1.95, 2.09, 23.29], [5.43, 4.84, 24.98], [2.72, 0.99, 24.96], [2.16, 4.75, 24.97], [4.89, 1.07, 24.9], [2.73, 3.79, 26.6], [5.41, 1.96, 26.59], [4.67, 3.76, 26.68], [1.92, 2.03, 26.65], [5.44, 4.9, 28.33], [2.73, 0.9, 28.27], [2.14, 4.63, 28.32], [4.79, 1.01, 28.08], [0.55, 0.31, 51.06], [2.07, 4.59, 50.97], [4.49, 1.9, 50.97], [0.55, 3.24, 49.36], [3.28, 0.32, 49.3], [4.65, 4.69, 47.77], [1.91, 1.79, 47.77], [0.55, 0.32, 46.48], [3.28, 3.24, 46.48], [1.92, 4.7, 45.17], [4.64, 1.78, 45.17], [0.55, 3.24, 43.63], [3.28, 0.32, 43.63], [4.64, 4.7, 42.08], [1.92, 1.78, 42.08], [0.55, 0.32, 40.77], [3.28, 3.24, 40.77], [1.92, 4.7, 39.47], [4.64, 1.78, 39.47], [0.55, 3.24, 37.92], [3.28, 0.32, 37.92], [4.64, 4.7, 36.37], [1.92, 1.78, 36.37], [0.55, 0.32, 35.06], [3.28, 3.24, 35.06], [1.94, 4.73, 33.72], [4.63, 1.76, 33.8], [0.47, 3.24, 32.28], [3.23, 0.48, 32.16], [4.59, 4.69, 30.75], [1.72, 1.74, 30.57], [2.78, 3.66, 29.83]], "relaxed_positions_A": [[2.82, 3.64, 6.87], [0.09, 2.21, 6.87], [4.62, 3.78, 6.54], [1.89, 2.07, 6.55], [5.43, 4.88, 8.18], [2.7, 0.97, 8.18], [2.15, 4.76, 8.29], [4.87, 1.09, 8.29], [2.74, 3.85, 9.96], [0.01, 2.0, 9.96], [4.68, 3.78, 9.91], [1.96, 2.07, 9.91], [0.0, 4.84, 11.59], [2.73, 1.01, 11.59], [2.17, 4.77, 11.59], [4.9, 1.08, 11.59], [2.73, 3.86, 13.27], [0.01, 1.99, 13.27], [4.68, 3.76, 13.27], [1.95, 2.09, 13.27], [0.0, 4.84, 14.94], [2.73, 1.01, 14.94], [2.17, 4.77, 14.94], [4.9, 1.08, 14.94], [2.73, 3.86, 16.61], [0.01, 1.99, 16.61], [4.68, 3.76, 16.61], [1.95, 2.09, 16.61], [0.0, 4.84, 18.28], [2.73, 1.01, 18.28], [2.17, 4.77, 18.28], [4.9, 1.08, 18.28], [2.73, 3.86, 19.95], [0.01, 1.99, 19.95], [4.68, 3.76, 19.95], [1.95, 2.09, 19.95], [0.0, 4.84, 21.62], [2.73, 1.01, 21.62], [2.17, 4.77, 21.62], [4.9, 1.08, 21.62], [2.73, 3.86, 23.29], [0.01, 1.99, 23.29], [4.68, 3.76, 23.29], [1.95, 2.09, 23.29], [5.43, 4.83, 24.98], [2.72, 0.99, 24.95], [2.16, 4.75, 24.98], [4.88, 1.07, 24.9], [2.73, 3.79, 26.6], [5.41, 1.96, 26.59], [4.67, 3.75, 26.68], [1.91, 2.03, 26.65], [5.45, 4.9, 28.33], [2.73, 0.89, 28.26], [2.14, 4.63, 28.32], [4.79, 1.02, 28.09], [0.56, 0.31, 51.07], [2.08, 4.59, 50.98], [4.5, 1.9, 50.98], [0.57, 3.24, 49.37], [3.29, 0.32, 49.31], [4.66, 4.69, 47.79], [1.92, 1.79, 47.78], [0.57, 0.31, 46.49], [3.29, 3.24, 46.49], [1.93, 4.7, 45.18], [4.65, 1.78, 45.18], [0.57, 3.24, 43.64], [3.29, 0.31, 43.64], [4.65, 4.7, 42.09], [1.93, 1.78, 42.09], [0.57, 0.31, 40.78], [3.29, 3.24, 40.78], [1.93, 4.7, 39.48], [4.65, 1.78, 39.48], [0.57, 3.24, 37.93], [3.29, 0.31, 37.93], [4.65, 4.7, 36.38], [1.93, 1.78, 36.38], [0.57, 0.31, 35.08], [3.29, 3.24, 35.08], [1.96, 4.74, 33.73], [4.64, 1.75, 33.82], [0.49, 3.23, 32.29], [3.24, 0.49, 32.15], [4.6, 4.68, 30.76], [1.72, 1.75, 30.57], [2.78, 3.67, 29.83]], "largest_force_eV_per_A": 0.02}, "notes_on_the_results": {"warnings": ["InGaP₂'s bare levels, and so the dipole, are those of its partly filled plane, and may be far from a real surface's. So may the line-up, where the crystals hardly bond.", "Another arrangement ties with the reported one, so its values could have come first."], "why_null": "Values of other_endings, work_of_separation_J_per_m2 and interface_dipole_eV that aren't known to be sound are left out."}, "run_times": ["structure search with the learned potential PET-MAD and D3 (88 atoms): 155 s on 16 vCPUs (AMD EPYC).", "r²SCAN+rVV10 potentials and edges of a bulk crystal in our DFT code, 2 runs (4 to 8 atoms): 4 to 5 s each on 16 vCPUs (AMD EPYC).", "HSE06 band edges of a bulk crystal in our DFT code, 2 runs (4 to 8 atoms): 8 to 22 s each on 16 vCPUs (AMD EPYC).", "r²SCAN+rVV10 relaxation of a slab in our DFT code, 7 runs (32 to 88 atoms): 44 to 353 s each on 16 vCPUs (AMD EPYC, Intel Xeon).", "r²SCAN+rVV10 single point of a slab in our DFT code, 7 runs (32 to 88 atoms): 29 to 182 s each on 16 vCPUs (AMD EPYC, Intel Xeon).", "structure search with the learned potential PET-MAD and D3 (88 atoms): 277 s on 16 vCPUs (AMD EPYC).", "r²SCAN+rVV10 single point of a slab in our DFT code, 3 runs (88 atoms): 63 to 215 s each on 16 vCPUs (AMD EPYC, Intel Xeon).", "r²SCAN+rVV10 single point of a slab in our DFT code, 4 runs (32 to 56 atoms): 24 to 60 s each on 8 vCPUs (AMD EPYC, Intel Xeon).", "potentials and band edges of a bulk crystal in our DFT code, in r²SCAN+rVV10, 2 runs (4 to 8 atoms): 7 to 8 s each on 16 vCPUs (Intel Xeon).", "r²SCAN+rVV10 relaxation of a slab in our DFT code, 2 runs (88 atoms): 119 to 143 s each on 16 vCPUs (AMD EPYC).", "r²SCAN+rVV10 relaxation of a slab in our DFT code, 2 runs (32 atoms): 70 to 92 s each on 8 vCPUs (Intel Xeon).", "energies of bare slabs, with their faces cut and relaxed, in the learned potential PET-MAD with D3, 2 runs (32 atoms): 24 to 26 s each on 4 vCPUs (AMD EPYC).", "HSE06 band edges of InGaN₂, at listed points and over the zone, in our DFT code (8 atoms): 9 s on 16 vCPUs (AMD EPYC).", "HSE06 band edges of InGaP₂, at listed points and over the zone, in our DFT code (4 atoms): 10 s on 16 vCPUs (Intel Xeon)."]}